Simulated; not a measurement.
{"property": "nucleation of a metal on a surface: a small cluster, flat against heaped", "metal": "Fe", "atoms": 2, "substrate": "α-cristobalite SiO₂(101) with 4.9 single silanols per nm²", "series": ["Fe clusters on α-cristobalite SiO₂(101) with 4.9 single silanols per nm², by the number of atoms", "Clusters of 2 atoms on α-cristobalite SiO₂(101) with 4.9 single silanols per nm², by the metal", "Clusters of 2 Fe atoms, by the substrate"], "slab": "The slab was cut from the bulk crystal, with two sheets of tetrahedra. Its lowest layers are held at the bulk's places, and their cut bonds are capped with H. Its top was annealed with the learned potential PET-MAD-S 1.6, and r²SCAN+rVV10 then chose among several forms. Its cell has 112 atoms.", "method": "Plane-wave PAW DFT, with a dipole correction, a 2×2 k-mesh and 0.03 eV of Gaussian smearing, from which the energies are extrapolated to none. r²SCAN+rVV10 (cutoff 570 eV) chose the structures. PBEsol (510 eV) and rev-vdW-DF2 (510 eV) relaxed those again wherever they give a value, with no wider search. All are on r²SCAN+rVV10's lattice. HSE06+D3(BJ) (510 eV) gives single points on r²SCAN+rVV10's structures. In the DFT code each final energy had a search for lower electronic states with collinear spins, which doesn't try every magnetic order. There is no spin–orbit, zero-point or thermal term, and no vibrations were calculated. The free atom is in each method's lowest state, which needn't be the real atom's.", "search": "The learned potentials PET-MAD-S v1.6.0 and PET-OMat-S v1.0.0 (with D3) and a third one relaxed 350 random, grown and altered starts, and any that split or came within 4.3 Å of its periodic image was dropped. r²SCAN+rVV10 at 450 eV on a 1×1 k-mesh shifted off Γ began to relax 17 of their low structures, and went on with 9, of which 5 had the full settings. A potential also chose some of the relaxations' steps, but every structure here ends on DFT's own forces (at most 0.06 eV/Å, or 0.08 in the other relaxed methods).", "definitions": "A cluster is heaped if an atom sits on top of others, or stands over 1.2 Å above one and clearly further from the slab, so an upright one counts. Any other is called flat, and can be tilted, puckered or even three-dimensional. Either may be a saddle. One under which a bond of the slab has parted counts apart, as reacted. Reactions, alloying and defects weren't searched for. But for their difference, the energies are of the lower of flat and heaped, and a positive binding is a gain.", "known_errors": "This method missed our own marks against measurements. In r²SCAN+rVV10, dimers' binding on metals had a median error of 47% (0.09 eV; always guessing the measured median gives 34%), too strong in 6 of 14, with the right sign in 10 of 11 changes over 0.1 eV. Lone atoms' binding, nearly all on metals, had a median error of 26% (0.53 eV; always guessing the measured median gives 15%), too strong in 21 of 26, with the right sign in 48 of 62 changes over 0.1 eV. Whether the flat cluster of six is the lower gave the observed wetting in 50 of 59 pairs, and wrongly said 'wets' in 9 and 'does not wet' in 0, while guessing that metals alone are wetted gets 50. No nitride, silica or passivated face was among these. A search of twice the effort from another seed, on 25 random pairs of this sort, ended over 0.1 eV lower for 8 of 129 structures and as much higher for 1 (by at most 1.2 eV, or 11% of that one's binding against free atoms). It found 6 forms that the first hadn't, and missed 3. With a denser mesh (and a metal one layer thicker) or a wider sheet, the binding per atom of 12 clusters of four against free atoms moved by at most 0.09 eV (2%). Heaped less flat moved by at most 0.11 eV (10% of its mean size), but for one case whose new search missed the lowest heap, by 2.0 eV.", "doubts": ["Some of these results are doubtful; see the notes after them."], "energies_eV": {"heaped less flat, for the whole cluster (positive if flat is lower)": {"r²SCAN+rVV10": -0.23, "PBEsol": -0.21, "rev-vdW-DF2": -0.2, "HSE06+D3(BJ)": -0.25}, "binding per atom, against lone adatoms": {"r²SCAN+rVV10": 0.62, "PBEsol": 1.3, "rev-vdW-DF2": 1.09, "HSE06+D3(BJ)": 0.23}, "binding of the last atom, against a lone adatom": {"r²SCAN+rVV10": 1.24, "PBEsol": 2.59, "rev-vdW-DF2": 2.19, "HSE06+D3(BJ)": 0.47}, "energy per atom over the bulk metal": {"r²SCAN+rVV10": 3.45, "PBEsol": 3.59, "rev-vdW-DF2": 3.28}, "binding per atom, against free atoms": {"r²SCAN+rVV10": 1.43, "PBEsol": 2.06, "rev-vdW-DF2": 1.75, "HSE06+D3(BJ)": 0.81}}, "agreement_on_the_sign": {"heaped less flat, for the whole cluster (positive if flat is lower)": "all 4 methods agree", "binding per atom, against lone adatoms": "all 4 methods agree"}, "reacted_over_the_lowest_intact_in_r²SCAN+rVV10_eV": -1.98, "structures_in_r²SCAN+rVV10": {"surface_cell_ang": [[12.86, 0.0], [-2.05, 12.69]], "flat": {"shape": "a line", "raised_atoms": 0, "distances_between_neighbours_ang": [2.09], "each_atom's_nearest_in_the_slab_ang": ["O 2.11, H 2.42", "O 2.18, H 2.29"], "heights_over_the_clean_slab's_highest_atom_but_H_ang": [1.12, 1.29], "largest_move_of_a_slab_atom_but_H_ang": 0.49, "bader_charge_e": 0.2, "atoms'_Hirshfeld_moments_muB": [3.0, 3.1], "moment_of_the_cell_muB": 6.0, "highest_filled_and_lowest_empty_level_on_the_mesh_from_the_vacuum_eV": [-2.87, -1.89], "binding_within_the_cluster_lifted_off_and_frozen_eV": 1.71, "binding_of_that_frozen_cluster_to_the_slab_eV": 0.92, "distance_to_its_periodic_image_ang": 11.3, "atoms_from_its_middle_ang": ["Fe 0.75 -0.72 -0.08", "Fe -0.75 0.72 0.08"], "nearest_slab_atoms_ang": ["O 2.16 -1.53 -1.44", "O -1.88 1.72 -1.49", "H 1.22 1.58 -0.70", "H 3.10 -1.40 -1.22", "H -1.98 2.68 -1.37", "O 1.92 2.23 -1.03", "Si 1.84 -2.04 -2.98", "Si -1.98 1.13 -3.03", "O -1.10 -0.21 -3.15"]}, "heaped": {"shape": "a line", "raised_atoms": 1, "distances_between_neighbours_ang": [2.09], "each_atom's_nearest_in_the_slab_ang": ["H 2.32", "O 2.13, O 2.24"], "heights_over_the_clean_slab's_highest_atom_but_H_ang": [2.17, 0.65], "largest_move_of_a_slab_atom_but_H_ang": 0.25, "bader_charge_e": 0.21, "atoms'_Hirshfeld_moments_muB": [3.3, 2.8], "moment_of_the_cell_muB": 6.0, "highest_filled_and_lowest_empty_level_on_the_mesh_from_the_vacuum_eV": [-3.05, -1.98], "binding_within_the_cluster_lifted_off_and_frozen_eV": 1.71, "binding_of_that_frozen_cluster_to_the_slab_eV": 1.15, "distance_to_its_periodic_image_ang": 11.5, "atoms_from_its_middle_ang": ["Fe -0.72 0.01 0.76", "Fe 0.72 -0.01 -0.76"], "nearest_slab_atoms_ang": ["O 1.99 -1.43 -1.70", "O 1.67 1.91 -1.41", "H -1.40 1.34 -1.01", "H 1.47 2.37 -0.59", "H 2.92 -1.39 -1.40", "O -1.15 -0.26 -3.28", "O -1.85 1.86 -1.77", "Si 1.74 -2.11 -3.19"]}, "reacted": {"shape": "a line", "distances_between_neighbours_ang": [2.11], "each_atom's_nearest_in_the_slab_ang": ["H 1.72, O 1.86", "H 1.65, O 1.98"], "heights_over_the_clean_slab's_highest_atom_but_H_ang": [0.91, 1.07], "slab_bonds_parted": {"H–O": 1}, "largest_move_of_a_slab_atom_but_H_ang": 0.48, "bader_charge_e": 1.21, "atoms'_Hirshfeld_moments_muB": [3.1, 2.8], "moment_of_the_cell_muB": 6.0, "highest_filled_and_lowest_empty_level_on_the_mesh_from_the_vacuum_eV": [-3.28, -2.15], "distance_to_its_periodic_image_ang": 10.8, "atoms_from_its_middle_ang": ["Fe -0.23 1.03 -0.08", "Fe 0.23 -1.03 0.08"], "nearest_slab_atoms_ang": ["H -0.79 -0.15 1.04", "O 0.97 2.24 -0.82", "O 1.53 -1.85 -1.16", "O -2.21 1.61 -1.24", "H 2.45 -1.58 -0.96", "H -2.37 2.55 -1.06", "Si 1.24 2.81 -2.26", "Si 1.22 -2.18 -2.77"]}}, "states_in_HSE06+D3(BJ)": {"flat": {"moment_of_the_cell_muB": 6.0, "highest_filled_and_lowest_empty_level_on_the_mesh_from_the_vacuum_eV": [-3.47, -1.67]}, "heaped": {"moment_of_the_cell_muB": 6.0, "highest_filled_and_lowest_empty_level_on_the_mesh_from_the_vacuum_eV": [-3.69, -1.62]}, "clean slab": {"band_edges_from_the_vacuum_on_a_2x2_mesh_through_Gamma_eV": [-9.17, -1.4]}, "D3's_part_of_heaped_less_flat_which_can_jump_with_coordination_eV": 0.0}, "lone_adatom": {"binding_against_the_free_atom_eV": {"r²SCAN+rVV10": 0.81, "PBEsol": 0.77, "rev-vdW-DF2": 0.66, "HSE06+D3(BJ)": 0.57}, "in_r²SCAN+rVV10": {"each_atom's_nearest_in_the_slab_ang": ["O 2.05"], "heights_over_the_clean_slab's_highest_atom_but_H_ang": [1.07], "largest_move_of_a_slab_atom_but_H_ang": 0.45, "bader_charge_e": 0.14, "atoms'_Hirshfeld_moments_muB": [3.9], "moment_of_the_cell_muB": 4.0, "highest_filled_and_lowest_empty_level_on_the_mesh_from_the_vacuum_eV": [-4.46, -2.53]}}, "free_atom's_unpaired_electrons": {"r²SCAN+rVV10": 4.0, "PBEsol": 4.0, "rev-vdW-DF2": 4.0, "HSE06+D3(BJ)": 4.0}, "bulk_metal_cohesive_energy_eV": {"r²SCAN+rVV10": 4.88, "PBEsol": 5.66, "rev-vdW-DF2": 5.03}, "clean_slab_in_r²SCAN+rVV10": {"band_edges_from_the_vacuum_on_a_2x2_mesh_through_Gamma_eV": [-8.31, -1.59]}, "notes_on_the_results": {"doubts": ["Under the flat cluster, a slab atom over 4.5 Å away moved by 1.4 Å, so its energy may include a change of the surface itself.", "With 2 Fe a reacted structure lies lower in r²SCAN+rVV10, so the intact ones that the energies use are only metastable.", "The program questioned the state or energy of the lone adatom in HSE06+D3(BJ) (dispersion_reference_change)."]}, "run_times": ["relaxations with a learned potential, and not DFT, 6 runs (113 to 114 atoms): 1 to 17 s each on one shared H100.", "search for a cluster's structures on the learned potential PET-MAD-S v1.6.0, 2 runs (113 to 114 atoms): 471 to 823 s each on 8 vCPUs (AMD EPYC, Intel Xeon).", "search for a cluster's structures on the learned potential PET-OMat-S v1.0.0, 2 runs (113 to 114 atoms): 689 to 1,275 s each on 8 vCPUs (AMD EPYC, Intel Xeon).", "r²SCAN+rVV10 points of a first look at a cluster, in the DFT code, 14 runs (113 to 114 atoms): 156 to 1,166 s each on 8 vCPUs (AMD EPYC, AMD EPYC 9755, Intel Xeon).", "r²SCAN+rVV10 points of a first look at a cluster (first steps chosen on PET-MAD-S v1.6.0, corrected to them), in the DFT code, 6 runs (113 to 114 atoms): 174 to 404 s each on 8 vCPUs (AMD EPYC, AMD EPYC 9755).", "r²SCAN+rVV10 points of a first look at a cluster (first steps chosen on PET-OMat-S v1.0.0, corrected to them), in the DFT code, 5 runs (113 to 114 atoms): 319 to 810 s each on 8 vCPUs (AMD EPYC, AMD EPYC 9755, Intel Xeon).", "r²SCAN+rVV10 points that relax a cluster, in the DFT code, 11 runs (113 to 114 atoms): 218 to 1,414 s each on 8 vCPUs (AMD EPYC, AMD EPYC 9755, Intel Xeon).", "r²SCAN+rVV10 points that relax a cluster (first steps chosen on PET-OMat-S v1.0.0, corrected to them), in the DFT code (114 atoms): 3,207 s on 8 vCPUs (Intel Xeon).", "r²SCAN+rVV10 points that relax a cluster (first steps chosen on PET-MAD-S v1.6.0, corrected to them), in the DFT code (114 atoms): 1,610 s on 8 vCPUs (Intel Xeon).", "r²SCAN+rVV10 points that relax a cluster, with the search for lower states, in the DFT code, 6 runs (113 to 114 atoms): 484 to 1,040 s each on 16 vCPUs (AMD EPYC, Intel Xeon).", "r²SCAN+rVV10 points that relax a cluster, with the search for lower states (first steps chosen on PET-OMat-S v1.0.0, corrected to them), in the DFT code (114 atoms): 907 s on 16 vCPUs (Intel Xeon).", "PBEsol points that relax a cluster, with the search for lower states, in the DFT code, 3 runs (113 to 114 atoms): 745 to 980 s each on 16 vCPUs (Intel Xeon).", "rev-vdW-DF2 points that relax a cluster, with the search for lower states, in the DFT code, 3 runs (113 to 114 atoms): 273 to 707 s each on 16 vCPUs (AMD EPYC, Intel Xeon).", "HSE06+D3(BJ) single point of a cluster on its slab, with the search for lower states, in the DFT code, 2 runs (114 atoms): 151 to 174 s each on one H100.", "r²SCAN+rVV10 single points of a cluster lifted off its slab, with the search for lower states, in the DFT code, 2 runs (2 atoms): 275 to 279 s each on 8 vCPUs (AMD EPYC).", "r²SCAN+rVV10 relaxation of a clean slab (112 atoms): 195 s on 16 vCPUs (AMD EPYC).", "test of whether clusters break a slab's bonds, on the learned potential PET-MAD-S v1.6.0 (116 atoms): 657 s on 4 vCPUs (AMD EPYC).", "test of whether clusters break a slab's bonds, on the learned potential PET-OMat-S v1.0.0 (116 atoms): 378 s on 4 vCPUs (AMD EPYC).", "drawing of a cluster's random starts, 14 runs (113 to 118 atoms): 2 to 5 s each on 4 vCPUs (AMD EPYC, Intel Xeon).", "PBEsol relaxation of a clean slab, 2 runs (112 atoms): 44 to 84 s each on 16 vCPUs (AMD EPYC).", "rev-vdW-DF2 relaxation of a clean slab, 2 runs (112 atoms): 49 to 113 s each on 16 vCPUs (AMD EPYC).", "HSE06+D3(BJ) single point of a cluster on its slab, with the search for lower states, in the DFT code (113 atoms): 7,001 s on 32 vCPUs (Intel Xeon).", "r²SCAN+rVV10 single point of a clean slab, with the search for lower states, in the DFT code (112 atoms): 94 s on 16 vCPUs (AMD EPYC).", "r²SCAN+rVV10 states of a free atom in the DFT code (1 atoms): 213 s on 8 vCPUs (AMD EPYC).", "r²SCAN+rVV10 relaxation of a bulk metal in the DFT code (1 atoms): 12 s on 8 vCPUs (AMD EPYC).", "r²SCAN+rVV10 single point of a clean slab, for its band edges, in the DFT code (112 atoms): 8 s on one H200.", "PBEsol single point of a clean slab, with the search for lower states, in the DFT code (112 atoms): 57 s on 16 vCPUs (AMD EPYC).", "PBEsol states of a free atom in the DFT code (1 atoms): 42 s on 8 vCPUs (AMD EPYC).", "PBEsol relaxation of a bulk metal in the DFT code (1 atoms): 9 s on 8 vCPUs (AMD EPYC).", "rev-vdW-DF2 single point of a clean slab, with the search for lower states, in the DFT code (112 atoms): 94 s on 16 vCPUs (AMD EPYC).", "rev-vdW-DF2 states of a free atom in the DFT code (1 atoms): 270 s on 8 vCPUs (AMD EPYC).", "rev-vdW-DF2 relaxation of a bulk metal in the DFT code (1 atoms): 11 s on 8 vCPUs (AMD EPYC).", "HSE06+D3(BJ) single point of a clean slab, with the search for lower states, in the DFT code (112 atoms): 38 s on one H200.", "HSE06+D3(BJ) states of a free atom in the DFT code (1 atoms): 283 s on 8 vCPUs (Intel Xeon).", "HSE06+D3(BJ) single point of a clean slab, for its band edges, in the DFT code (112 atoms): 12 s on one H200."]}